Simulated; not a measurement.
{"formula": "Cm5O4(SeO3)2Br3", "space_group": "C2/m", "property": "magnetic ordering temperature, exchange couplings and magnons", "method": {"name": "r²SCAN fit to collinear orders' energies, with a classical Monte Carlo", "program": "The DFT code and UppASD 6.0.2", "known_error": "Our tests had too few crystals with such spins to give its error."}, "notes": ["These values belong to the calculated collinear order, which may well not be the real one, and another order would have others.", "The couplings are from the energies of collinear orders, with the relaxed crystal held. 25 runs were made, in cells of up to 40 atoms. The k-meshes have 12 to 30 points.", "The Curie–Weiss temperature is much rougher than an ordering temperature, and can have the wrong sign where couplings compete.", "With the same couplings, quantum spins S would have mean-field and Curie–Weiss temperatures (S + 1)/S times as large as these classical ones.", "An element's sites are numbered as they come in the structure.", "The remaining notes are on the crystal's structure and ground state.", "Nearly all the compounds of Cm from which the hull is built are copies of like elements' compounds, so a missing competing phase is likelier than usual.", "The gap in r²SCAN is typically 20 to 30% too narrow, by our tests.", "With spin–orbit coupling a gap in r²SCAN is usually too narrow, so it needn't be nearer the real one than the gap without.", "r²SCAN can choose the wrong magnetic order, or give one to a crystal that really has none."], "caution": "The crystal's structure or ground state is in some doubt; see the notes after the results.", "structure": {"cell": {"a": 12.686, "b": 5.569, "c": 10.213, "beta": 92.23}, "sites": [["Cm", "2a", 0, 0, 0], ["Cm", "4i", 0.2931, 0, 0.1044], ["Cm", "4i", 0.3892, 0, 0.7649], ["Se", "4i", 0.0809, 0, 0.6954], ["Br", "2d", 0, 0.5, 0.5], ["Br", "4i", 0.181, 0, 0.3649], ["O", "4i", 0.2088, 0, 0.7412], ["O", "8j", 0.0442, 0.2341, 0.7975], ["O", "8j", 0.1476, 0.2543, 0.059]], "relaxed_in": "r²SCAN", "starting_structure": "a guess, made by putting other elements into another crystal's structure, with its cell estimated from like compounds, by learned potentials and a fit to DFT's volumes"}, "values": {"neel_temperature_K": null}, "ground_state": {"method": "r²SCAN", "program": "dft", "energy_above_hull_meV_per_atom": 0, "magnetic_order": "antiferromagnetic", "kind_of_order_is_decided_in_this_method": false}, "notes_on_the_results": {"notes": ["Because of the f moments of Cm, none of the figures below is given as a value.", "They are fitted to E = −Σ J e·e over pairs of unit vectors, so a positive J favours parallel spins. There are 16 couplings, out to 6.7 Å, which take in those of longer bonds. Of the couplings, 6 are too small to tell from none, and taken as none. The fit misses the energies by 0.04 meV per spin, where those energies span 16 meV per spin. The spins are Cm1 7.0, Cm2 7.0 and Cm3 7.0 μB, by the orders' net moments. Spin–orbit coupling is left out, and the functional describes the f moments of Cm badly, so what follows may be far from the truth.", "The chief couplings in meV, each with the first atom's number of such neighbours and how their spins lie: Cm2–Cm2 −6.44 (2 at 3.65 Å, opposed), −0.17 (2 at 5.57 Å, parallel); Cm2–Cm3 −4.30 (1 at 3.72 Å, parallel), −2.59 (2 at 3.89 Å, opposed), −0.34 (1 at 4.20 Å, parallel); Cm1–Cm2 −3.98 (2 at 3.83 Å, parallel), −1.91 (4 at 4.00 Å, opposed); Cm1–Cm3 −2.27 (4 at 3.90 Å, opposed); Cm1–Cm1 −0.23 (2 at 5.57 Å, parallel); Cm3–Cm3 −0.17 (1 at 6.19 Å, opposed).", "All of one atom's couplings add up to: Cm1 +8.32, Cm2 +12.9, Cm3 +5.25 meV. In such a sum each counts as positive where it favours this order. In the model, parallel spins lie 16 meV per spin above this order, with the structure held.", "In the model this order is stable against every small turn, so no spiral, canting or other order lies lower.", "In a classical Monte Carlo (UppASD) it orders at 7.7 K, against 49 K in mean field. In two directions or three the order has next to no stiffness against a slow twist, since its couplings are weak there, or cancel. The Monte Carlo's figure then rests on what little holds the order together, and on the shape of the sample that was simulated, so it isn't given as a value. Whether and where the real crystal orders would also depend on quantum fluctuations and on the anisotropy, which is left out. The Curie–Weiss temperature is −90 K for these classical spins.", "Magnons, by UppASD's linear spin-wave theory without anisotropy: their band is 5.0 meV wide, and long waves travel at 0.69 km/s in the fastest direction and 0.05 in the slowest.", "The remaining notes are on the crystal's structure and ground state.", "The magnetic order is undecided, since the lowest states are too close to rank with confidence.", "The gap depends on the order: in r²SCAN and on the same k-points, another state, with a net moment of 7.0 μB per formula unit, has a gap that is 0.16 eV narrower.", "The ground state's band edges weren't searched for again with spin–orbit coupling, so its gap with that may be too wide."]}, "run_times": {"this_property": ["r²SCAN single point, 18 runs (40 atoms, spin-polarised): from 36 s (16 k-points) to 2.5 min (12 k-points) on 16 vCPUs (Intel Xeon), summing to 26 min.", "r²SCAN single point, 7 runs (20 atoms, 30 k-points, spin-polarised): 1.9 to 4.0 min each on 4 vCPUs (Intel Xeon), summing to 18 min.", "UppASD, classical Heisenberg Monte Carlo temperature scan with the model's ground state and spin waves (10 spins and 48 couplings per cell, supercells of some thousands of spins): 31 s on 16 vCPUs (Intel Xeon).", "Together these used 8.4 vCPU-hours."]}}